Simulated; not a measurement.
{"series": "Adsorption of MeOH on rutile SnO₂(110)", "what_changes": "how the surface is ended", "about": "These values are gathered from the members' own records, and the series may have further members that aren't given here. A pair of members is compared in the methods that have both. The methods disagree on it if two put it in opposite orders, each by more than any stated margin, and it's otherwise too close to tell if one is within that margin. Signs are counted likewise. A percentage is null where the mean size is within the margin. Agreement between methods doesn't show that they're right.", "quantities": [{"quantity": "adsorption energy, in eV", "methods_and_checks": ["Plane-wave PAW DFT, with one adsorbate in a periodic slab's cell. A learned potential proposed the poses, r²SCAN+rVV10 relaxed the best, and the other functionals took its lowest structure, which they relaxed again on metals and left as it was elsewhere, so another form may be lower in them. Each value is for the lowest structure found in which the adsorbate stays whole, counted from the clean slab and the free adsorbate, and is negative for binding. A member that reacted in every start, or in effect in its lowest structure, is missing. Reactions weren't searched for and no barrier was calculated, so a member with no remark on a lower product may be only metastable too. Members can also differ in their cell, as each one's coverage shows, and unlike surfaces in their slab's thickness and in how fully they're ended."], "members": [{"member": "bare rutile SnO₂(110)", "note": "0.8 per nm²; O bonded to the surface's Sn at 2.13 Å, hydrogen-bonded", "r²SCAN+rVV10": -1.91, "rev-vdW-DF2": -1.66, "RPBE-D3": -1.44, "HSE06-D3": -1.81, "ωB97M-V": -1.89}, {"member": "fluorinated rutile SnO₂(110), with 4.7 terminal F and 4.7 bridging F per nm²", "note": "0.8 per nm²; O bonded to the surface's Sn at 2.25 Å, hydrogen-bonded; its class is unchecked against measurements", "r²SCAN+rVV10": -0.87, "rev-vdW-DF2": -0.68, "RPBE-D3": -0.43, "HSE06-D3": -0.72, "ωB97M-V": -0.84}, {"member": "hydroxylated rutile SnO₂(110), with 4.7 terminal OH and 4.7 bridging OH per nm²", "note": "0.8 per nm²; hydrogen-bonded; its class is unchecked against measurements", "r²SCAN+rVV10": -0.67, "rev-vdW-DF2": -0.65, "RPBE-D3": -0.56, "HSE06-D3": -0.68, "ωB97M-V": -0.61}], "agreement": {"margin": 0.05, "all methods": {"on_each_member's_sign": {"agree": 3, "disagree": 0}, "on_each_pair's_order": {"agree": 2, "disagree": 1}}, "rev-vdW-DF2 against r²SCAN+rVV10": {"on_each_member's_sign": {"agree": 3, "disagree": 0}, "on_each_pair's_order": {"agree": 2, "disagree": 0, "too_close_to_tell": 1}, "mean_difference": 0.153, "mean_absolute_difference_as_percent_of_the_mean_size": 13.3, "mean_absolute_difference_in_changes_between_members_as_percent_of_their_mean_size": 18.5}, "RPBE-D3 against r²SCAN+rVV10": {"on_each_member's_sign": {"agree": 3, "disagree": 0}, "on_each_pair's_order": {"agree": 2, "disagree": 1}, "mean_difference": 0.34, "mean_absolute_difference_as_percent_of_the_mean_size": 29.6, "mean_absolute_difference_in_changes_between_members_as_percent_of_their_mean_size": 29.0}, "HSE06-D3 against r²SCAN+rVV10": {"on_each_member's_sign": {"agree": 3, "disagree": 0}, "on_each_pair's_order": {"agree": 2, "disagree": 0, "too_close_to_tell": 1}, "mean_difference": 0.08, "mean_absolute_difference_as_percent_of_the_mean_size": 7.5, "mean_absolute_difference_in_changes_between_members_as_percent_of_their_mean_size": 12.9}, "ωB97M-V against r²SCAN+rVV10": {"on_each_member's_sign": {"agree": 3, "disagree": 0}, "on_each_pair's_order": {"agree": 3, "disagree": 0}, "mean_difference": 0.0367, "mean_absolute_difference_as_percent_of_the_mean_size": 3.2, "mean_absolute_difference_in_changes_between_members_as_percent_of_their_mean_size": 3.2}}}]}